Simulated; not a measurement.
{"material": "I-42d ZnSiAs₂(100) on I4₁/amd BaCu₂O₂(001)", "family": "junctions of semiconductors and insulators", "design": {"substrate": "BaCu2O2", "film": "ZnSiAs2", "fit": 1}, "method": "One abrupt interface between two stoichiometric slabs in vacuum, at 0 K, with the film strained to the substrate. Indices are on the axes of each space group's standard setting. Each crystal was relaxed beforehand in r²SCAN+rVV10 in VASP. The learned potential PET-MAD ranked its faces and endings, and with D3 chose the arrangement, and but for magnetic metals and some other magnets set the film's thinning and inner displacements and each slab's far face, which DFT holds as they are. r²SCAN+rVV10 in our DFT code (PAW, 480 eV, dipole correction) relaxed up to 6 Å on each side of the interface, and the same atoms of each slab alone, for up to three pairs of endings. The values are those of the pair with the highest work of separation less the cost of its two cuts, which is the potential's less what the bare slabs gain in DFT. Band edges are those of the unstrained bulk crystals in HSE06, plus any spin–orbit shift from r²SCAN in VASP, lined up by the atoms' potentials in each slab's middle, and followed to the interface along any field there.", "check_against_measurements": {"summary": "The valence offsets were compared with published measurements on 103 pairs, whatever face was measured, and the conduction offsets on 40, many of them derived from measured gaps. They were 0.91 and 0.93 eV off (root mean square). Half of the valence offsets were within 0.38 eV, but 19 missed by over 1 eV, and the worst by 3.9 eV. Sorted afterwards, those with a face that is said to be made neutral by a partly filled plane, or with a warning of a field, did no better than predicting no change, and those with a gap of over 6 eV were about 1.2 eV off. The work and the dipole are unchecked. About a fifth of the library was added after this comparison: most of its magnets, ordered alloys and semimetals, every crystal of over 24 atoms, and those with Pr, Nd or a noble gas.", "properties": {"valence offset": {"bar": "missed, with a mean error in a change of 0.92 eV, against a bar of 0.35 and 1.76 for predicting no change", "least_change_taken_as_resolved": "0.95 eV"}, "conduction offset": {"bar": "missed, with a mean error in a change of 0.70 eV, against a bar of 0.35 and 1.42 for predicting no change", "least_change_taken_as_resolved": "0.95 eV"}}}, "warnings": ["Nothing tests how far the two crystals would react in time, or whether this interface could be grown. Other faces, endings or oxygen contents can give very different values."], "caution": "Some of these results are doubtful; see the notes after them.", "substrate": {"formula": "BaCu2O2", "space_group": "I4_1/amd", "lattice_lengths_A": [5.693, 5.693, 10.027], "face": "(001)", "cells_in_the_ending": 1, "outer_planes_before_relaxing": "Cu, BaO₂ at 1.3 Å, Cu₂ at 2.5 Å (the cut goes through a plane of Cu₂, and leaves it partly filled, with Cu)", "on_the_relaxed_bare_face": "each element's outermost atom lies at a depth of 0.0 Å for O, 0.0 Å for Ba and 0.0 Å for Cu", "hse06_gap_eV": 2.58, "r2scan_rvv10_gap_without_spin_orbit_coupling_eV": 1.58, "spin_orbit_coupling_included": true, "bare_ionisation_energy_eV": 4.2, "bare_electron_affinity_eV": 1.62}, "film": {"formula": "ZnSiAs2", "space_group": "I-42d", "lattice_lengths_A": [5.592, 5.592, 10.902], "face": "(100)", "cells_in_the_ending": 1, "outer_planes_before_relaxing": "As₂, Zn₂Si₂ at 1.4 Å, As₄ at 2.8 Å (the cut goes through a plane of As₄, and leaves it partly filled, with As₂)", "on_the_relaxed_bare_face": "each element's outermost atom lies at a depth of 0.0 Å for As, 1.5 Å for Si and 1.6 Å for Zn", "note": "The lattice lengths are the unstrained crystal's, and the bare levels the strained film's.", "hse06_gap_eV": 1.69, "r2scan_rvv10_gap_without_spin_orbit_coupling_eV": 1.37, "spin_orbit_coupling_included": true, "bare_ionisation_energy_eV": 5.34, "bare_electron_affinity_eV": 3.65}, "fit": "1 cell of ZnSiAs₂(100) on 2 of BaCu₂O₂(001), with [010] along [100], in 64.8 Å² and 144 atoms; the film is strained by +4.4% and +1.8% in the plane and −2.9% along its normal", "values": {"valence_offset_eV": 0.8, "conduction_offset_eV": -0.09, "work_of_separation_J_per_m2": 1.05, "shortest_distance_across_A": 1.86, "interface_dipole_eV": 1.94, "alignment": "between types I and II, as the two conduction edges are nearly level"}, "standard_errors": {}, "definitions": {"valence_offset_eV": "The film's valence edge less the substrate's.", "conduction_offset_eV": "The film's conduction edge less the substrate's.", "work_of_separation_J_per_m2": "The energy to part the interface into two relaxed slabs, with the film still strained.", "shortest_distance_across_A": "The shortest distance between an atom of the substrate and one of the film.", "interface_dipole_eV": "How far joining raises the film's levels against the substrate's, from where a common vacuum level puts them."}, "search": ["the learned potential PET-MAD, with D3's dispersion, relaxed 32 placings, and has a work of separation of 1.09 J/m² for this one", "BaCu₂O₂ ends, before relaxing and in one cell of its face, in Cu, BaO₂ at 1.3 Å, Cu₂ at 2.5 Å (the cut goes through a plane of Cu₂, and leaves it partly filled, with Cu)", "ZnSiAs₂ ends, before relaxing and in one cell of its face, in As₂, Zn₂Si₂ at 1.4 Å, As₄ at 2.8 Å (the cut goes through a plane of As₄, and leaves it partly filled, with As₂)"], "other_endings": [], "bonding": "shortest distance across 1.86 Å (As–O, the film's atom first); contacts within 1.17 times their covalent radii and 0.7 Å of both atoms' shortest: As–O 1.5 per nm² at 1.86 Å, Zn–O 1.5 per nm² at 1.93 Å, As–Cu 3.1 per nm² at 2.34–2.36 Å, Si–Ba 1.5 per nm² at 3.52 Å, Zn–Ba 1.5 per nm² at 3.68 Å, As–Ba 1.5 per nm² at 3.83 Å", "structure": {"cell_A": [[5.693, 0.0, 0.0], [0.0, 11.385, 0.0], [0.0, 0.0, 56.0]], "symbols": "Cu O Ba O Cu Cu O Ba O Cu Cu O Ba O Cu Cu O Ba O Cu Cu O Ba O Cu Cu O Ba O Cu Cu O Ba O Cu Cu O Ba O Cu Cu O Ba O Cu Cu O Ba O Cu Cu O Ba O Cu Cu O Ba O Cu Cu O Ba O Cu Cu O Ba O Cu Cu O Ba O Cu Cu O Ba O Cu As As Zn Zn Si Si As As As As Zn Zn Si Si As As As As Zn Zn Si Si As As As As Zn Zn Si Si As As As As Zn Zn Si Si As As As As Zn Zn Si Si As As As As Zn Zn Si Si As As As As Zn Zn Si Si As As", "substrate_atoms": 80, "positions_from_the_learned_potential_A": [[5.68, 1.82, 7.61], [5.66, 0.02, 7.58], [2.85, 11.32, 7.54], [2.84, 2.89, 7.96], [4.2, 2.9, 9.16], [1.48, 2.89, 9.15], [5.69, 2.95, 10.22], [5.69, 0.01, 10.18], [2.84, 5.7, 10.26], [2.84, 4.25, 11.41], [2.85, 1.44, 11.42], [2.85, 2.85, 12.62], [0.0, 2.85, 12.72], [5.69, 5.69, 12.83], [1.42, 0.0, 13.98], [4.27, 0.0, 13.98], [2.85, 0.0, 15.13], [2.85, 2.85, 15.23], [5.69, 2.85, 15.33], [0.0, 1.42, 16.48], [0.0, 4.27, 16.48], [0.0, 0.0, 17.63], [2.85, 0.0, 17.74], [2.85, 2.85, 17.84], [4.27, 2.85, 18.99], [1.42, 2.85, 18.99], [0.0, 2.85, 20.14], [0.0, 0.0, 20.24], [2.85, 5.69, 20.35], [2.86, 4.28, 21.5], [2.88, 1.42, 21.49], [2.91, 2.84, 22.64], [0.08, 2.79, 22.71], [5.51, 5.42, 22.78], [1.43, 11.24, 23.88], [4.21, 11.21, 23.82], [2.84, 11.18, 25.0], [3.03, 2.4, 25.19], [0.49, 2.88, 25.35], [5.55, 4.79, 25.68], [5.68, 7.51, 7.61], [5.66, 5.71, 7.58], [2.85, 5.62, 7.54], [2.84, 8.58, 7.96], [4.2, 8.59, 9.16], [1.48, 8.59, 9.15], [5.69, 8.65, 10.22], [5.69, 5.7, 10.18], [2.84, 0.01, 10.26], [2.84, 9.94, 11.41], [2.85, 7.14, 11.42], [2.85, 8.54, 12.62], [0.0, 8.54, 12.72], [5.69, 11.39, 12.83], [1.42, 5.69, 13.98], [4.27, 5.69, 13.98], [2.85, 5.69, 15.13], [2.85, 8.54, 15.23], [5.69, 8.54, 15.33], [0.0, 7.12, 16.48], [0.0, 9.96, 16.48], [0.0, 5.69, 17.63], [2.85, 5.69, 17.74], [2.85, 8.54, 17.84], [4.27, 8.54, 18.99], [1.42, 8.54, 18.99], [0.0, 8.54, 20.14], [0.0, 5.69, 20.24], [2.85, 11.39, 20.35], [2.87, 9.97, 21.51], [2.86, 7.14, 21.5], [2.9, 8.56, 22.66], [0.02, 8.51, 22.87], [5.69, 11.24, 22.76], [1.25, 5.77, 23.83], [4.02, 5.78, 23.8], [2.62, 6.39, 24.77], [2.9, 8.66, 25.78], [5.6, 9.04, 26.02], [5.59, 10.93, 26.08], [0.57, 8.4, 48.46], [4.41, 10.18, 48.32], [1.6, 2.27, 46.73], [5.53, 6.69, 46.86], [2.39, 9.18, 47.02], [5.57, 0.45, 46.86], [1.06, 10.37, 45.45], [3.86, 1.76, 45.75], [3.56, 7.5, 45.74], [0.89, 4.64, 45.79], [5.12, 8.88, 44.33], [2.41, 0.49, 44.22], [5.13, 3.29, 44.39], [2.29, 6.04, 44.36], [3.75, 4.69, 43.03], [0.98, 7.53, 42.97], [0.82, 1.84, 42.97], [3.75, 10.38, 42.92], [2.33, 3.25, 41.62], [5.17, 6.12, 41.62], [2.33, 8.96, 41.62], [5.17, 0.41, 41.62], [0.9, 10.38, 40.31], [3.83, 1.84, 40.26], [3.67, 7.53, 40.26], [0.9, 4.69, 40.2], [5.17, 8.95, 38.9], [2.33, 0.43, 38.9], [5.17, 3.27, 38.9], [2.33, 6.1, 38.9], [3.75, 4.69, 37.6], [0.98, 7.53, 37.54], [0.82, 1.84, 37.54], [3.75, 10.38, 37.49], [2.33, 3.25, 36.19], [5.17, 6.12, 36.19], [2.33, 8.96, 36.19], [5.17, 0.41, 36.19], [0.9, 10.38, 34.88], [3.83, 1.84, 34.83], [3.67, 7.53, 34.83], [0.9, 4.69, 34.77], [5.17, 8.95, 33.47], [2.33, 0.43, 33.47], [5.17, 3.27, 33.47], [2.33, 6.1, 33.47], [3.76, 4.71, 32.18], [1.02, 7.58, 32.09], [0.8, 1.79, 32.12], [3.76, 10.39, 32.09], [2.32, 3.24, 30.88], [5.16, 6.17, 30.77], [2.42, 9.0, 30.72], [5.18, 0.32, 30.74], [0.87, 10.25, 29.34], [3.8, 1.83, 29.51], [3.71, 7.57, 29.29], [0.92, 4.66, 29.51], [0.14, 8.13, 27.71], [1.97, 0.81, 28.32], [4.95, 3.49, 28.25], [1.99, 6.33, 28.19], [3.6, 4.93, 26.94], [0.19, 1.76, 26.81]], "relaxed_positions_A": [[5.68, 1.82, 7.61], [5.66, 0.02, 7.58], [2.85, 11.32, 7.54], [2.84, 2.89, 7.96], [4.2, 2.9, 9.16], [1.48, 2.89, 9.15], [5.69, 2.95, 10.22], [5.69, 0.01, 10.18], [2.84, 5.7, 10.26], [2.84, 4.25, 11.41], [2.85, 1.44, 11.42], [2.85, 2.85, 12.62], [0.0, 2.85, 12.72], [5.69, 5.69, 12.83], [1.42, 0.0, 13.98], [4.27, 0.0, 13.98], [2.85, 0.0, 15.13], [2.85, 2.85, 15.23], [5.69, 2.85, 15.33], [0.0, 1.42, 16.48], [0.0, 4.27, 16.48], [0.0, 0.0, 17.63], [2.85, 0.0, 17.74], [2.85, 2.85, 17.84], [4.27, 2.85, 18.99], [1.42, 2.85, 18.99], [0.0, 2.85, 20.14], [0.0, 0.0, 20.24], [2.85, 5.69, 20.35], [2.86, 4.27, 21.5], [2.87, 1.42, 21.49], [2.89, 2.84, 22.63], [0.07, 2.8, 22.71], [5.52, 5.45, 22.77], [1.4, 11.25, 23.9], [4.2, 11.22, 23.82], [2.82, 11.2, 25.01], [3.03, 2.42, 25.17], [0.48, 2.89, 25.35], [5.56, 4.82, 25.69], [5.68, 7.51, 7.61], [5.66, 5.71, 7.58], [2.85, 5.62, 7.54], [2.84, 8.58, 7.96], [4.2, 8.59, 9.16], [1.48, 8.59, 9.15], [5.69, 8.65, 10.22], [5.69, 5.7, 10.18], [2.84, 0.01, 10.26], [2.84, 9.94, 11.41], [2.85, 7.14, 11.42], [2.85, 8.54, 12.62], [0.0, 8.54, 12.72], [5.69, 11.39, 12.83], [1.42, 5.69, 13.98], [4.27, 5.69, 13.98], [2.85, 5.69, 15.13], [2.85, 8.54, 15.23], [5.69, 8.54, 15.33], [0.0, 7.12, 16.48], [0.0, 9.96, 16.48], [0.0, 5.69, 17.63], [2.85, 5.69, 17.74], [2.85, 8.54, 17.84], [4.27, 8.54, 18.99], [1.42, 8.54, 18.99], [0.0, 8.54, 20.14], [0.0, 5.69, 20.24], [2.85, 11.39, 20.35], [2.86, 9.98, 21.52], [2.85, 7.13, 21.51], [2.86, 8.56, 22.67], [0.01, 8.51, 22.86], [5.67, 11.3, 22.77], [1.25, 5.78, 23.84], [4.04, 5.79, 23.78], [2.63, 6.36, 24.77], [2.88, 8.66, 25.72], [5.6, 9.03, 26.0], [5.58, 10.92, 26.06], [0.59, 8.39, 48.47], [4.42, 10.18, 48.33], [1.62, 2.26, 46.74], [5.55, 6.68, 46.87], [2.4, 9.17, 47.03], [5.59, 0.44, 46.88], [1.07, 10.36, 45.46], [3.88, 1.75, 45.77], [3.58, 7.49, 45.76], [0.91, 4.63, 45.8], [5.14, 8.88, 44.34], [2.43, 0.49, 44.23], [5.14, 3.28, 44.41], [2.31, 6.04, 44.38], [3.77, 4.68, 43.04], [1.0, 7.53, 42.99], [0.84, 1.84, 42.99], [3.77, 10.38, 42.93], [2.34, 3.25, 41.63], [5.19, 6.11, 41.63], [2.34, 8.96, 41.63], [5.19, 0.41, 41.63], [0.92, 10.37, 40.33], [3.85, 1.83, 40.27], [3.69, 7.53, 40.27], [0.92, 4.68, 40.22], [5.19, 8.94, 38.91], [2.34, 0.42, 38.91], [5.19, 3.26, 38.92], [2.35, 6.1, 38.92], [3.77, 4.68, 37.61], [1.0, 7.53, 37.56], [0.84, 1.84, 37.56], [3.77, 10.38, 37.5], [2.34, 3.25, 36.2], [5.19, 6.11, 36.2], [2.34, 8.96, 36.2], [5.19, 0.41, 36.2], [0.92, 10.37, 34.9], [3.85, 1.83, 34.84], [3.69, 7.53, 34.84], [0.92, 4.68, 34.78], [5.19, 8.94, 33.48], [2.34, 0.42, 33.48], [5.19, 3.26, 33.48], [2.35, 6.1, 33.48], [3.78, 4.7, 32.19], [1.05, 7.57, 32.09], [0.8, 1.78, 32.13], [3.77, 10.38, 32.1], [2.33, 3.22, 30.9], [5.16, 6.18, 30.77], [2.43, 9.01, 30.71], [5.19, 0.31, 30.75], [0.87, 10.25, 29.34], [3.81, 1.81, 29.52], [3.72, 7.58, 29.29], [0.93, 4.64, 29.52], [0.12, 8.06, 27.66], [1.97, 0.81, 28.31], [4.97, 3.49, 28.28], [2.01, 6.31, 28.19], [3.6, 4.9, 26.97], [0.18, 1.76, 26.79]], "largest_force_eV_per_A": 0.035}, "notes_on_the_results": {"known_limit": "Our DFT code often warns that a k-mesh, which is shifted off Γ, lacks the crystal's symmetry. For 107 bulk crystals with that warning, the HSE06 gaps were within 0.1 eV of VASP's. Its effect on the slabs is untested. ", "warnings": ["BaCu₂O₂'s bare levels, and so the dipole, are those of its partly filled plane, and may be far from a real surface's. So may the line-up, where the crystals hardly bond.", "ZnSiAs₂'s bare levels, and so the dipole, are those of its partly filled plane, and may be far from a real surface's. So may the line-up, where the crystals hardly bond.", "Alone, the slab of BaCu₂O₂ has rearranged, moving an atom of Cu by 1.2 Å. Its bare levels are that slab's, and the work is measured against it.", "Alone, the slab of ZnSiAs₂ has rearranged, moving an atom of Zn by 1.3 Å. Its bare levels are that slab's, and the work is measured against it."]}, "run_times": ["structure search with the learned potential PET-MAD and D3 (144 atoms): 351 s on 16 vCPUs (AMD EPYC).", "r²SCAN+rVV10 potentials and edges of a bulk crystal in our DFT code, 2 runs (8 to 10 atoms): 6 to 8 s each on 16 vCPUs (AMD EPYC).", "HSE06 band edges of a bulk crystal in our DFT code, 2 runs (8 to 10 atoms): 7 to 18 s each on 16 vCPUs (AMD EPYC, Intel Xeon).", "r²SCAN+rVV10 relaxation of a slab in our DFT code, 3 runs (64 to 144 atoms): 192 to 875 s each on 16 vCPUs (AMD EPYC, Intel Xeon).", "r²SCAN+rVV10 single point of a slab in our DFT code, 3 runs (64 to 144 atoms): 45 to 227 s each on 16 vCPUs (AMD EPYC, Intel Xeon)."]}